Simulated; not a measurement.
{"series": "Paramagnetic pairs with an interstitial Cu in α-Al₂O₃, at the charge +1", "what_changes": "its partner (a small v is a vacancy)", "about": "These values are gathered from the members' own records, and the series may have further members that aren't given here. A pair of members is compared in the methods that have both. The methods disagree on it if two put it in opposite orders, each by more than any stated margin, and it's otherwise too close to tell if one is within that margin. Signs are counted likewise. A percentage is null where the mean size is within the margin. Agreement between methods doesn't show that they're right.", "quantities": [{"quantity": "the principal hyperfine coupling of ²⁷Al, for the shell and along the axis where it's largest in HSE06, in MHz", "methods_and_checks": ["These are calculated by DFT in VASP, in HSE06, a dielectric-dependent PBE0, r²SCAN and PBEsol, all at HSE06's static structure, with no spin–orbit coupling. Even in the hybrids, a small isotropic part can be off by tens of per cent or more for that reason, as each record's tests on radicals show. Each cell has one k-point. For the same spin density a coupling goes as 1/S. Against measured couplings, HSE06's median error in size was 7% for nuclei other than transition-metal guests' own, which passed our check, and 39% for those, which missed it: d³ and d⁵ ions were too small, and the d⁷ and d⁸ ions of Co, Ni and Cu too large."], "members": [{"member": "C_O, S = 1", "note": "the PAW file's error in its metal's a is large", "HSE06": 54.0, "DD-PBE0": 54.6, "r²SCAN": 52.1, "PBEsol": 54.5}, {"member": "Ca_Al, S = 1/2", "note": "the PAW file's error in its metal's a is large", "HSE06": -7.42, "DD-PBE0": -7.42, "r²SCAN": -7.02, "PBEsol": -6.91}, {"member": "Mg_Al, S = 1/2", "note": "the PAW file's error in its metal's a is large", "HSE06": -6.58, "DD-PBE0": -6.53, "r²SCAN": -6.41, "PBEsol": -6.48}, {"member": "N_O, S = 1/2", "note": "the PAW file's error in its metal's a is large", "HSE06": 20.8, "DD-PBE0": 19.2, "r²SCAN": 22.3, "PBEsol": 25.6}, {"member": "Zn_Al, S = 1/2", "note": "the PAW file's error in its metal's a is large", "HSE06": -6.25, "DD-PBE0": -6.17, "r²SCAN": -6.1, "PBEsol": -6.17}], "agreement": {"margin": 1.0, "all methods": {"on_each_member's_sign": {"agree": 5, "disagree": 0}, "on_each_pair's_order": {"agree": 7, "disagree": 0, "too_close_to_tell": 3}}, "DD-PBE0 against HSE06": {"on_each_member's_sign": {"agree": 5, "disagree": 0}, "on_each_pair's_order": {"agree": 8, "disagree": 0, "too_close_to_tell": 2}, "mean_difference": -0.174, "mean_absolute_difference_as_percent_of_the_mean_size": 2.5, "mean_absolute_difference_in_changes_between_members_as_percent_of_their_mean_size": 3.0}, "r²SCAN against HSE06": {"on_each_member's_sign": {"agree": 5, "disagree": 0}, "on_each_pair's_order": {"agree": 7, "disagree": 0, "too_close_to_tell": 3}, "mean_difference": 0.064, "mean_absolute_difference_as_percent_of_the_mean_size": 4.3, "mean_absolute_difference_in_changes_between_members_as_percent_of_their_mean_size": 4.7}, "PBEsol against HSE06": {"on_each_member's_sign": {"agree": 5, "disagree": 0}, "on_each_pair's_order": {"agree": 7, "disagree": 0, "too_close_to_tell": 3}, "mean_difference": 1.2, "mean_absolute_difference_as_percent_of_the_mean_size": 6.3, "mean_absolute_difference_in_changes_between_members_as_percent_of_their_mean_size": 6.6}}}, {"quantity": "the principal hyperfine coupling of ¹⁷O, for the shell and along the axis where it's largest in HSE06, in MHz", "methods_and_checks": ["These are calculated by DFT in VASP, in HSE06, a dielectric-dependent PBE0, r²SCAN and PBEsol, all at HSE06's static structure, with no spin–orbit coupling. Even in the hybrids, a small isotropic part can be off by tens of per cent or more for that reason, as each record's tests on radicals show. Each cell has one k-point. For the same spin density a coupling goes as 1/S. Against measured couplings, HSE06's median error in size was 7% for nuclei other than transition-metal guests' own, which passed our check, and 39% for those, which missed it: d³ and d⁵ ions were too small, and the d⁷ and d⁸ ions of Co, Ni and Cu too large."], "members": [{"member": "C_O, S = 1", "note": "the PAW file's error in its metal's a is large", "HSE06": -32.1, "DD-PBE0": -32.3, "r²SCAN": -33.9, "PBEsol": -31.1}, {"member": "Ca_Al, S = 1/2", "note": "the PAW file's error in its metal's a is large", "HSE06": -76.7, "DD-PBE0": -74.6, "r²SCAN": -87.6, "PBEsol": -79.2}, {"member": "Mg_Al, S = 1/2", "note": "the PAW file's error in its metal's a is large", "HSE06": -64.7, "DD-PBE0": -63.1, "r²SCAN": -74.3, "PBEsol": -66.6}, {"member": "N_O, S = 1/2", "note": "the PAW file's error in its metal's a is large", "HSE06": -52.0, "DD-PBE0": -52.7, "r²SCAN": -54.0, "PBEsol": -49.4}, {"member": "Zn_Al, S = 1/2", "note": "the PAW file's error in its metal's a is large", "HSE06": -65.5, "DD-PBE0": -63.4, "r²SCAN": -77.4, "PBEsol": -70.5}], "agreement": {"margin": 1.0, "all methods": {"on_each_member's_sign": {"agree": 5, "disagree": 0}, "on_each_pair's_order": {"agree": 9, "disagree": 0, "too_close_to_tell": 1}}, "DD-PBE0 against HSE06": {"on_each_member's_sign": {"agree": 5, "disagree": 0}, "on_each_pair's_order": {"agree": 9, "disagree": 0, "too_close_to_tell": 1}, "mean_difference": 0.98, "mean_absolute_difference_as_percent_of_the_mean_size": 2.3, "mean_absolute_difference_in_changes_between_members_as_percent_of_their_mean_size": 7.7}, "r²SCAN against HSE06": {"on_each_member's_sign": {"agree": 5, "disagree": 0}, "on_each_pair's_order": {"agree": 9, "disagree": 0, "too_close_to_tell": 1}, "mean_difference": -7.24, "mean_absolute_difference_as_percent_of_the_mean_size": 12.4, "mean_absolute_difference_in_changes_between_members_as_percent_of_their_mean_size": 28.3}, "PBEsol against HSE06": {"on_each_member's_sign": {"agree": 5, "disagree": 0}, "on_each_pair's_order": {"agree": 9, "disagree": 0, "too_close_to_tell": 1}, "mean_difference": -1.16, "mean_absolute_difference_as_percent_of_the_mean_size": 4.5, "mean_absolute_difference_in_changes_between_members_as_percent_of_their_mean_size": 18.2}}}]}